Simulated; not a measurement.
{"series": "Ordered monolayers: R–SO₃H → RSO₃* + ½ H₂; bare NiAl(110); 3.46 molecules per nm²", "what_changes": "the tail", "about": "These values are gathered from the members' own records, and the series may have further members that aren't given here. A pair of members is compared in the methods that have both. The methods disagree on it if two put it in opposite orders, each by more than any stated margin, and it's otherwise too close to tell if one is within that margin. Signs are counted likewise. A percentage is null where the mean size is within the margin. Agreement between methods doesn't show that they're right.", "quantities": [{"quantity": "the energy of the equation, per molecule, in eV", "methods_and_checks": ["Plane-wave PAW DFT in VASP 6.6.1, at 0 K with no vibrations. rev-vdW-DF2 relaxed the structures, and r²SCAN+rVV10, optB88-vdW and BEEF-vdW are single points on those. These calculations missed our marks against measured monolayers, as their changes of work function are off by 69 to 87%, mostly too negative, and their energies are unchecked. A second, harder search of 55 random layers found a packing over 0.1 eV lower for 3 of them, by up to 0.3 eV (16%). It moved their changes of work function, which depend strongly on the packing, by about 0.14 eV (12%) on average, and by up to 1.6 eV."], "members": [{"member": "R = butyl", "rev-vdW-DF2": -2.13, "r²SCAN+rVV10": -2.15, "optB88-vdW": -2.43, "BEEF-vdW": -1.92}, {"member": "R = phenyl", "rev-vdW-DF2": -2.03, "r²SCAN+rVV10": -2.07, "optB88-vdW": -2.35, "BEEF-vdW": -1.75}, {"member": "R = octyl", "rev-vdW-DF2": -2.43, "r²SCAN+rVV10": -2.44, "optB88-vdW": -2.87, "BEEF-vdW": -2.21}, {"member": "R = 1H,1H,2H,2H-perfluorodecyl", "rev-vdW-DF2": -2.43, "r²SCAN+rVV10": -2.65, "optB88-vdW": -3.12, "BEEF-vdW": -2.45}, {"member": "R = dodecyl", "rev-vdW-DF2": -2.76, "r²SCAN+rVV10": -2.76, "optB88-vdW": -3.32, "BEEF-vdW": -2.46}, {"member": "R = octadecyl", "rev-vdW-DF2": -3.26, "r²SCAN+rVV10": -3.29, "optB88-vdW": -4.06, "BEEF-vdW": -2.71}], "agreement": {"margin": 0.1, "all methods": {"on_each_member's_sign": {"agree": 6, "disagree": 0}, "on_each_pair's_order": {"agree": 12, "disagree": 0, "too_close_to_tell": 3}}, "r²SCAN+rVV10 against rev-vdW-DF2": {"on_each_member's_sign": {"agree": 6, "disagree": 0}, "on_each_pair's_order": {"agree": 13, "disagree": 0, "too_close_to_tell": 2}, "mean_difference": -0.0533, "mean_absolute_difference_as_percent_of_the_mean_size": 2.1, "mean_absolute_difference_in_changes_between_members_as_percent_of_their_mean_size": 14.9}, "optB88-vdW against rev-vdW-DF2": {"on_each_member's_sign": {"agree": 6, "disagree": 0}, "on_each_pair's_order": {"agree": 13, "disagree": 0, "too_close_to_tell": 2}, "mean_difference": -0.518, "mean_absolute_difference_as_percent_of_the_mean_size": 20.7, "mean_absolute_difference_in_changes_between_members_as_percent_of_their_mean_size": 46.4}, "BEEF-vdW against rev-vdW-DF2": {"on_each_member's_sign": {"agree": 6, "disagree": 0}, "on_each_pair's_order": {"agree": 12, "disagree": 0, "too_close_to_tell": 3}, "mean_difference": 0.257, "mean_absolute_difference_as_percent_of_the_mean_size": 10.5, "mean_absolute_difference_in_changes_between_members_as_percent_of_their_mean_size": 39.6}}}, {"quantity": "the change of work function, in eV", "methods_and_checks": ["Plane-wave PAW DFT in VASP 6.6.1, at 0 K with no vibrations. rev-vdW-DF2 relaxed the structures, and r²SCAN+rVV10, optB88-vdW and BEEF-vdW are single points on those. These calculations missed our marks against measured monolayers, as their changes of work function are off by 69 to 87%, mostly too negative, and their energies are unchecked. A second, harder search of 55 random layers found a packing over 0.1 eV lower for 3 of them, by up to 0.3 eV (16%). It moved their changes of work function, which depend strongly on the packing, by about 0.14 eV (12%) on average, and by up to 1.6 eV."], "members": [{"member": "R = butyl", "rev-vdW-DF2": -0.72, "r²SCAN+rVV10": -0.79, "optB88-vdW": -0.71, "BEEF-vdW": -0.64}, {"member": "R = phenyl", "rev-vdW-DF2": -1.29, "r²SCAN+rVV10": -1.38, "optB88-vdW": -1.25, "BEEF-vdW": -1.2}, {"member": "R = octyl", "rev-vdW-DF2": -0.76, "r²SCAN+rVV10": -0.83, "optB88-vdW": -0.74, "BEEF-vdW": -0.68}, {"member": "R = 1H,1H,2H,2H-perfluorodecyl", "rev-vdW-DF2": 0.55, "r²SCAN+rVV10": 0.48, "optB88-vdW": 0.57, "BEEF-vdW": 0.65}, {"member": "R = dodecyl", "rev-vdW-DF2": -0.67, "r²SCAN+rVV10": -0.73, "optB88-vdW": -0.65, "BEEF-vdW": -0.59}, {"member": "R = octadecyl", "rev-vdW-DF2": -0.66, "r²SCAN+rVV10": -0.73, "optB88-vdW": -0.64, "BEEF-vdW": -0.58}], "agreement": {"margin": 0.3, "all methods": {"on_each_member's_sign": {"agree": 6, "disagree": 0}, "on_each_pair's_order": {"agree": 9, "disagree": 0, "too_close_to_tell": 6}}, "r²SCAN+rVV10 against rev-vdW-DF2": {"on_each_member's_sign": {"agree": 6, "disagree": 0}, "on_each_pair's_order": {"agree": 9, "disagree": 0, "too_close_to_tell": 6}, "mean_difference": -0.0717, "mean_absolute_difference_as_percent_of_the_mean_size": 9.2, "mean_absolute_difference_in_changes_between_members_as_percent_of_their_mean_size": 1.6}, "optB88-vdW against rev-vdW-DF2": {"on_each_member's_sign": {"agree": 6, "disagree": 0}, "on_each_pair's_order": {"agree": 9, "disagree": 0, "too_close_to_tell": 6}, "mean_difference": 0.0217, "mean_absolute_difference_as_percent_of_the_mean_size": 2.8, "mean_absolute_difference_in_changes_between_members_as_percent_of_their_mean_size": 1.6}, "BEEF-vdW against rev-vdW-DF2": {"on_each_member's_sign": {"agree": 6, "disagree": 0}, "on_each_pair's_order": {"agree": 9, "disagree": 0, "too_close_to_tell": 6}, "mean_difference": 0.085, "mean_absolute_difference_as_percent_of_the_mean_size": 11.0, "mean_absolute_difference_in_changes_between_members_as_percent_of_their_mean_size": 1.4}}}]}